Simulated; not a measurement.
{"series": "Ordered monolayers: R–SH → RS* + ½ H₂; bare ZrN(100); 3.18 molecules per nm²", "what_changes": "the tail", "about": "These values are gathered from the members' own records, and the series may have further members that aren't given here. A pair of members is compared in the methods that have both. The methods disagree on it if two put it in opposite orders, each by more than any stated margin, and it's otherwise too close to tell if one is within that margin. Signs are counted likewise. A percentage is null where the mean size is within the margin. Agreement between methods doesn't show that they're right.", "quantities": [{"quantity": "the energy of the equation, per molecule, in eV", "methods_and_checks": ["Plane-wave PAW DFT in VASP 6.6.1, at 0 K with no vibrations. rev-vdW-DF2 relaxed the structures, and r²SCAN+rVV10, optB88-vdW and BEEF-vdW are single points on those. This slab is thin: with four more planes, one layer's change of work function went from 0.13 to 0.28 eV, and the energy moved by at most 0.05 eV (4%). These calculations missed our marks against measured monolayers, as their changes of work function are off by 69 to 87%, mostly too negative, and their energies are unchecked. A second, harder search of 55 random layers found a packing over 0.1 eV lower for 3 of them, by up to 0.3 eV (16%). It moved their changes of work function, which depend strongly on the packing, by about 0.14 eV (12%) on average, and by up to 1.6 eV."], "members": [{"member": "R = butyl", "rev-vdW-DF2": -2.15, "r²SCAN+rVV10": -2.37, "optB88-vdW": -2.37, "BEEF-vdW": -1.82}, {"member": "R = phenyl", "note": "A ring has leant over, and binds the metal through its own carbons, so its values are unlike an upright layer's, which in BEEF-vdW is often the lower.", "rev-vdW-DF2": -2.45, "r²SCAN+rVV10": -2.71, "optB88-vdW": -2.66, "BEEF-vdW": -1.98}, {"member": "R = octyl", "rev-vdW-DF2": -2.46, "r²SCAN+rVV10": -2.68, "optB88-vdW": -2.82, "BEEF-vdW": -2.13}, {"member": "R = 1H,1H,2H,2H-perfluorodecyl", "rev-vdW-DF2": -2.45, "r²SCAN+rVV10": -2.82, "optB88-vdW": -3.03, "BEEF-vdW": -2.47}, {"member": "R = dodecyl", "rev-vdW-DF2": -2.8, "r²SCAN+rVV10": -3.04, "optB88-vdW": -3.31, "BEEF-vdW": -2.34}, {"member": "R = octadecyl", "rev-vdW-DF2": -3.32, "r²SCAN+rVV10": -3.57, "optB88-vdW": -4.05, "BEEF-vdW": -2.71}], "agreement": {"margin": 0.1, "all methods": {"on_each_member's_sign": {"agree": 6, "disagree": 0}, "on_each_pair's_order": {"agree": 11, "disagree": 1, "too_close_to_tell": 3}}, "r²SCAN+rVV10 against rev-vdW-DF2": {"on_each_member's_sign": {"agree": 6, "disagree": 0}, "on_each_pair's_order": {"agree": 12, "disagree": 0, "too_close_to_tell": 3}, "mean_difference": -0.26, "mean_absolute_difference_as_percent_of_the_mean_size": 10.0, "mean_absolute_difference_in_changes_between_members_as_percent_of_their_mean_size": 12.7}, "optB88-vdW against rev-vdW-DF2": {"on_each_member's_sign": {"agree": 6, "disagree": 0}, "on_each_pair's_order": {"agree": 12, "disagree": 0, "too_close_to_tell": 3}, "mean_difference": -0.435, "mean_absolute_difference_as_percent_of_the_mean_size": 16.7, "mean_absolute_difference_in_changes_between_members_as_percent_of_their_mean_size": 55.4}, "BEEF-vdW against rev-vdW-DF2": {"on_each_member's_sign": {"agree": 6, "disagree": 0}, "on_each_pair's_order": {"agree": 11, "disagree": 1, "too_close_to_tell": 3}, "mean_difference": 0.363, "mean_absolute_difference_as_percent_of_the_mean_size": 14.2, "mean_absolute_difference_in_changes_between_members_as_percent_of_their_mean_size": 53.5}}}, {"quantity": "the change of work function, in eV", "methods_and_checks": ["Plane-wave PAW DFT in VASP 6.6.1, at 0 K with no vibrations. rev-vdW-DF2 relaxed the structures, and r²SCAN+rVV10, optB88-vdW and BEEF-vdW are single points on those. This slab is thin: with four more planes, one layer's change of work function went from 0.13 to 0.28 eV, and the energy moved by at most 0.05 eV (4%). These calculations missed our marks against measured monolayers, as their changes of work function are off by 69 to 87%, mostly too negative, and their energies are unchecked. A second, harder search of 55 random layers found a packing over 0.1 eV lower for 3 of them, by up to 0.3 eV (16%). It moved their changes of work function, which depend strongly on the packing, by about 0.14 eV (12%) on average, and by up to 1.6 eV."], "members": [{"member": "R = butyl", "rev-vdW-DF2": 0.76, "r²SCAN+rVV10": 0.91, "optB88-vdW": 0.82, "BEEF-vdW": 0.82}, {"member": "R = phenyl", "note": "A ring has leant over, and binds the metal through its own carbons, so its values are unlike an upright layer's, which in BEEF-vdW is often the lower.", "rev-vdW-DF2": 0.97, "r²SCAN+rVV10": 1.14, "optB88-vdW": 1.02, "BEEF-vdW": 1.06}, {"member": "R = octyl", "rev-vdW-DF2": 0.85, "r²SCAN+rVV10": 1.01, "optB88-vdW": 0.9, "BEEF-vdW": 0.92}, {"member": "R = 1H,1H,2H,2H-perfluorodecyl", "rev-vdW-DF2": 2.05, "r²SCAN+rVV10": 2.21, "optB88-vdW": 2.12, "BEEF-vdW": 2.16}, {"member": "R = dodecyl", "rev-vdW-DF2": 0.81, "r²SCAN+rVV10": 0.98, "optB88-vdW": 0.87, "BEEF-vdW": 0.87}, {"member": "R = octadecyl", "rev-vdW-DF2": 0.83, "r²SCAN+rVV10": 0.99, "optB88-vdW": 0.88, "BEEF-vdW": 0.89}], "agreement": {"margin": 0.3, "all methods": {"on_each_member's_sign": {"agree": 6, "disagree": 0}, "on_each_pair's_order": {"agree": 5, "disagree": 0, "too_close_to_tell": 10}}, "r²SCAN+rVV10 against rev-vdW-DF2": {"on_each_member's_sign": {"agree": 6, "disagree": 0}, "on_each_pair's_order": {"agree": 5, "disagree": 0, "too_close_to_tell": 10}, "mean_difference": 0.162, "mean_absolute_difference_as_percent_of_the_mean_size": 15.5, "mean_absolute_difference_in_changes_between_members_as_percent_of_their_mean_size": 1.9}, "optB88-vdW against rev-vdW-DF2": {"on_each_member's_sign": {"agree": 6, "disagree": 0}, "on_each_pair's_order": {"agree": 5, "disagree": 0, "too_close_to_tell": 10}, "mean_difference": 0.0567, "mean_absolute_difference_as_percent_of_the_mean_size": 5.4, "mean_absolute_difference_in_changes_between_members_as_percent_of_their_mean_size": 2.0}, "BEEF-vdW against rev-vdW-DF2": {"on_each_member's_sign": {"agree": 6, "disagree": 0}, "on_each_pair's_order": {"agree": 5, "disagree": 0, "too_close_to_tell": 10}, "mean_difference": 0.075, "mean_absolute_difference_as_percent_of_the_mean_size": 7.2, "mean_absolute_difference_in_changes_between_members_as_percent_of_their_mean_size": 5.0}}}]}